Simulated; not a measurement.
{"material": "amorphous Si₇₅Ta₁₆La₉ oxide", "family": "silicate, aluminate and oxynitride glasses", "design": {"Al": 0, "Mg": 0, "Sr": 0, "La": 9, "Y": 0, "Sc": 0, "Ta": 16, "Ti": 0, "nitrogen": 0}, "nominal_atomic_percent": {"Si": 24.71, "Ta": 5.27, "La": 2.96, "O": 67.05}, "method": "One small cell of this glass, which a learned potential quenched from the melt. r²SCAN in the DFT code relaxed the atoms without spin, in a cell whose volume the potential had set, and HSE06 was run on the result. A gap lies between a cell's highest filled and lowest empty levels at Γ, so tail and defect states count. The formation energy is from the elements' crystals and O₂ and N₂ molecules, with no correction. The quench is many orders of magnitude faster than any real melt's, and the glass has no hydrogen or pores, so a deposited film may be denser or lighter. This composition may crystallise or unmix when it is really melted.", "check_against_measurements": "None of these values has been checked against measurements.", "atoms_in_the_cell": {"La": 2, "O": 53, "Si": 20, "Ta": 4}, "shows_crystalline_order": false, "formation_energy_ev_per_atom": -2.964, "r2scan_gap_ev": 4.302, "hse06_gap_ev": 5.509, "relaxation": {"converged": true, "steps": 12, "energy_change_ev": -0.2, "largest_force_left_ev_per_angstrom": 0.019}, "structure_from_the_learned_potential": {"cubic_cell_side_angstrom": 10.709, "positions_angstrom": {"La": [[5.8, 10.653, 9.05], [4.251, 2.042, 0.998]], "O": [[10.419, 4.944, 6.252], [6.541, 1.594, 10.542], [10.314, 4.853, 9.632], [7.791, 4.087, 6.727], [8.313, 6.313, 5.14], [8.196, 7.05, 10.393], [6.962, 0.772, 4.613], [9.058, 2.56, 9.571], [0.64, 9.462, 7.615], [5.393, 5.3, 6.295], [10.117, 4.31, 3.661], [9.041, 9.197, 9.15], [4.897, 8.076, 1.579], [0.033, 0.416, 0.91], [8.411, 9.22, 5.241], [7.315, 4.079, 3.971], [0.222, 7.428, 9.221], [4.726, 1.304, 3.023], [2.539, 0.164, 6.395], [3.648, 5.741, 1.46], [1.445, 3.29, 5.028], [4.571, 9.544, 7.564], [5.983, 5.858, 2.548], [9.556, 7.687, 6.972], [9.092, 2.278, 5.155], [7.54, 4.594, 10.476], [5.741, 3.533, 8.182], [9.184, 2.503, 1.541], [10.284, 7.609, 4.297], [1.769, 4.496, 2.567], [6.23, 9.95, 2.687], [3.567, 3.421, 6.74], [6.948, 9.278, 0.176], [9.248, 0.068, 2.997], [2.738, 5.455, 5.714], [5.647, 6.331, 10.604], [0.71, 2.728, 10.705], [4.942, 1.269, 6.904], [9.395, 8.886, 1.112], [1.835, 7.074, 2.939], [0.667, 3.011, 8.015], [4.706, 10.198, 4.947], [4.705, 10.454, 0.458], [10.657, 0.098, 5.526], [6.869, 5.967, 8.338], [0.825, 2.203, 2.663], [1.362, 6.111, 0.408], [1.678, 8.799, 5.129], [0.753, 9.36, 2.708], [6.11, 3.374, 1.774], [1.781, 5.452, 8.368], [4.644, 4.133, 4.117], [4.031, 1.912, 9.218]], "Si": [[5.986, 4.32, 3.125], [0.993, 8.171, 3.79], [5.663, 9.448, 1.282], [10.222, 8.457, 8.212], [4.143, 10.571, 6.411], [5.052, 6.496, 1.388], [4.103, 4.611, 5.6], [4.48, 2.563, 7.825], [10.541, 3.251, 9.397], [2.084, 5.894, 1.849], [8.445, 8.615, 10.568], [1.193, 9.99, 6.165], [0.017, 1.991, 1.276], [7.069, 6.017, 9.923], [0.805, 5.964, 9.581], [0.848, 3.588, 3.556], [10.215, 10.001, 1.944], [5.623, 0.263, 3.836], [6.482, 4.741, 7.357], [9.074, 7.723, 5.404]], "Ta": [[1.368, 4.348, 6.721], [8.868, 0.444, 4.78], [7.784, 2.86, 0.321], [8.811, 4.382, 5.107]]}}, "structure_relaxed_by_dft": {"cubic_cell_side_angstrom": 10.709, "positions_angstrom": {"La": [[5.671, 10.588, 9.017], [4.267, 2.006, 1.032]], "O": [[10.479, 4.993, 6.234], [6.51, 1.615, 10.56], [10.281, 4.881, 9.601], [7.9, 4.097, 6.772], [8.328, 6.33, 5.166], [8.178, 7.099, 10.323], [6.981, 0.824, 4.609], [8.993, 2.61, 9.576], [0.674, 9.467, 7.595], [5.457, 5.212, 6.281], [10.138, 4.343, 3.671], [9.081, 9.246, 9.142], [4.971, 8.109, 1.653], [0.016, 0.415, 0.902], [8.391, 9.266, 5.318], [7.308, 4.1, 4.004], [0.23, 7.461, 9.254], [4.721, 1.293, 3.049], [2.56, 0.14, 6.335], [3.629, 5.832, 1.483], [1.432, 3.277, 5.028], [4.548, 9.472, 7.507], [5.978, 5.852, 2.565], [9.567, 7.695, 6.987], [9.13, 2.308, 5.148], [7.556, 4.658, 10.606], [5.809, 3.415, 8.139], [9.113, 2.454, 1.538], [10.23, 7.676, 4.296], [1.802, 4.472, 2.559], [6.325, 10.02, 2.66], [3.604, 3.376, 6.736], [6.955, 9.307, 0.139], [9.247, 0.082, 2.994], [2.772, 5.425, 5.728], [5.632, 6.363, 10.632], [0.614, 2.75, 0.003], [4.962, 1.18, 6.898], [9.374, 8.898, 1.115], [1.747, 7.044, 2.942], [0.623, 3.019, 8.019], [4.755, 10.154, 4.903], [4.697, 10.428, 0.48], [10.673, 0.059, 5.473], [6.835, 5.888, 8.377], [0.768, 2.212, 2.655], [1.345, 6.059, 0.398], [1.691, 8.765, 5.113], [0.753, 9.367, 2.7], [6.107, 3.369, 1.801], [1.746, 5.468, 8.355], [4.639, 4.122, 4.107], [4.024, 1.871, 9.187]], "Si": [[5.983, 4.324, 3.143], [0.957, 8.175, 3.79], [5.721, 9.476, 1.29], [10.254, 8.477, 8.206], [4.149, 10.509, 6.352], [5.061, 6.53, 1.429], [4.127, 4.579, 5.611], [4.507, 2.494, 7.791], [10.488, 3.282, 9.378], [2.056, 5.896, 1.846], [8.454, 8.655, 10.537], [1.207, 9.973, 6.126], [10.666, 1.988, 1.279], [7.049, 6.024, 9.954], [0.785, 5.974, 9.568], [0.856, 3.589, 3.558], [10.208, 10.003, 1.947], [5.673, 0.267, 3.834], [6.532, 4.664, 7.362], [9.054, 7.771, 5.431]], "Ta": [[1.373, 4.342, 6.722], [8.886, 0.48, 4.785], [7.737, 2.874, 0.325], [8.819, 4.416, 5.097]]}}, "run_times": ["a learned potential's quench at 7 K/ps in LAMMPS, 4 melts to a run, 4 runs (398 to 400 atoms): 2,519 to 2,548 s each on 4 vCPUs (Intel Xeon).", "a learned potential's quench of 6 small cells in LAMMPS (79 atoms): 148 s on 4 vCPUs (Intel Xeon).", "r²SCAN relaxation, 6 runs (79 to 82 atoms): 47 to 91 s each on 16 vCPUs (AMD EPYC, Intel Xeon).", "r²SCAN single point, 6 runs (79 to 82 atoms): 8 to 14 s each on 16 vCPUs (AMD EPYC, Intel Xeon).", "HSE06 single point, 6 runs (79 to 82 atoms): 11 to 41 s each on 16 vCPUs (AMD EPYC, Intel Xeon)."]}